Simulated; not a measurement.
{"property": "nucleation of a metal on a surface: a small cluster, flat against heaped", "metal": "Ag", "atoms": 4, "substrate": "monolayer 1T-SnS₂", "series": ["Ag clusters on monolayer 1T-SnS₂, by the number of atoms", "Clusters of 4 atoms on monolayer 1T-SnS₂, by the metal", "Clusters of 4 Ag atoms, by the substrate"], "slab": "It's one free-standing layer. Its cell has 48 atoms.", "method": "Plane-wave PAW DFT, with a dipole correction, a 2×2 k-mesh and 0.03 eV of Gaussian smearing, from which the energies are extrapolated to none. r²SCAN+rVV10 (cutoff 450 eV) chose the structures. PBEsol (420 eV) and rev-vdW-DF2 (420 eV) relaxed those again wherever they give a value, with no wider search. Each of these has its own lattice constant. HSE06+D3(BJ) (420 eV) gives single points on r²SCAN+rVV10's structures. In the DFT code each final energy had a search for lower electronic states with collinear spins, which doesn't try every magnetic order. There is no spin–orbit, zero-point or thermal term, and no vibrations were calculated. The free atom is in each method's lowest state, which needn't be the real atom's.", "search": "The learned potentials PET-MAD-S v1.6.0 and PET-OMat-S v1.0.0 (with D3) and a third one relaxed 466 random, grown and altered starts, and any that split or came within 4.3 Å of its periodic image was dropped. r²SCAN+rVV10 at 450 eV on a 1×1 k-mesh shifted off Γ began to relax 14 of their low structures, and went on with 7, of which 5 had the full settings. A potential also chose some of the relaxations' steps, but every structure here ends on DFT's own forces (at most 0.06 eV/Å, or 0.08 in the other relaxed methods).", "definitions": "A cluster is heaped if an atom sits on top of others, or stands over 1.2 Å above one and clearly further from the slab, so an upright one counts. Any other is called flat, and can be tilted, puckered or even three-dimensional. Either may be a saddle. One under which a bond of the slab has parted counts apart, as reacted. Reactions, alloying and defects weren't searched for. But for their difference, the energies are of the lower of flat and heaped, and a positive binding is a gain.", "known_errors": "This method missed our own marks against measurements. In r²SCAN+rVV10, dimers' binding on metals had a median error of 47% (0.09 eV; always guessing the measured median gives 34%), too strong in 6 of 14, with the right sign in 10 of 11 changes over 0.1 eV. Lone atoms' binding, nearly all on metals, had a median error of 26% (0.53 eV; always guessing the measured median gives 15%), too strong in 21 of 26, with the right sign in 48 of 62 changes over 0.1 eV. Whether the flat cluster of six is the lower gave the observed wetting in 50 of 59 pairs, and wrongly said 'wets' in 9 and 'does not wet' in 0, while guessing that metals alone are wetted gets 50. No nitride, silica or passivated face was among these. A search of twice the effort from another seed, on 25 random pairs of this sort, ended over 0.1 eV lower for 8 of 129 structures and as much higher for 1 (by at most 1.2 eV, or 11% of that one's binding against free atoms). It found 6 forms that the first hadn't, and missed 3. With a denser mesh (and a metal one layer thicker) or a wider sheet, the binding per atom of 12 clusters of four against free atoms moved by at most 0.09 eV (2%). Heaped less flat moved by at most 0.11 eV (10% of its mean size), but for one case whose new search missed the lowest heap, by 2.0 eV.", "energies_eV": {"binding per atom, against lone adatoms": {"r²SCAN+rVV10": 0.29, "PBEsol": 0.18, "rev-vdW-DF2": 0.19, "HSE06+D3(BJ)": 0.29}, "binding of the last atom, against a lone adatom": {"r²SCAN+rVV10": 0.55, "PBEsol": 0.48, "rev-vdW-DF2": 0.4}, "energy per atom over the bulk metal": {"r²SCAN+rVV10": 1.12, "PBEsol": 0.96, "rev-vdW-DF2": 0.87}, "binding per atom, against free atoms": {"r²SCAN+rVV10": 2.05, "PBEsol": 2.12, "rev-vdW-DF2": 1.89, "HSE06+D3(BJ)": 1.86}, "binding against two clusters, of 2 and 2 atoms": {"r²SCAN+rVV10": 1.72, "PBEsol": 1.54, "rev-vdW-DF2": 1.46, "HSE06+D3(BJ)": 1.67}}, "agreement_on_the_sign": {"binding per atom, against lone adatoms": "all 4 methods agree"}, "forms_not_found": {"flat": "Of the flat structures that r²SCAN+rVV10 followed, 4 became heaped and 1 fell apart."}, "structures_in_r²SCAN+rVV10": {"surface_cell_ang": [[14.62, 0.0], [7.31, 12.66]], "heaped": {"shape": "three-dimensional", "raised_atoms": 1, "distances_between_neighbours_ang": [2.68, 2.74, 2.74, 2.8, 2.8, 3.32], "each_atom's_nearest_in_the_slab_ang": ["S 2.62, S 2.62, S 2.77", "S 4.14", "S 2.62, S 2.62, S 2.77", "S 2.59, S 2.59"], "heights_over_the_clean_slab's_highest_atom_but_H_ang": [1.62, 3.76, 1.62, 1.82], "largest_move_of_a_slab_atom_but_H_ang": 0.23, "bader_charge_e": 1.05, "atoms'_Hirshfeld_moments_muB": [0.0, 0.0, 0.0, 0.0], "moment_of_the_cell_muB": 0.0, "work_function_eV": 4.2, "binding_within_the_cluster_lifted_off_and_frozen_eV": 4.14, "binding_of_that_frozen_cluster_to_the_slab_eV": 4.05, "distance_to_its_periodic_image_ang": 11.3, "atoms_from_its_middle_ang": ["Ag 1.66 -0.66 -0.59", "Ag 0.00 -0.27 1.55", "Ag -1.66 -0.66 -0.59", "Ag 0.00 1.59 -0.38"], "nearest_slab_atoms_ang": ["S -1.80 1.55 -2.25", "S 1.80 1.55 -2.25", "S 0.00 -1.64 -2.36", "S 3.55 -1.58 -2.15", "S -3.55 -1.58 -2.16"]}}, "states_in_HSE06+D3(BJ)": {"heaped": {"moment_of_the_cell_muB": -0.5, "work_function_eV": 4.02}, "clean slab": {"band_edges_from_the_vacuum_on_a_3x3_mesh_through_Gamma_eV": [-7.41, -4.94]}}, "lone_adatom": {"binding_against_the_free_atom_eV": {"r²SCAN+rVV10": 1.76, "PBEsol": 1.94, "rev-vdW-DF2": 1.71, "HSE06+D3(BJ)": 1.57}, "in_r²SCAN+rVV10": {"each_atom's_nearest_in_the_slab_ang": ["S 2.54, S 2.55, S 2.55"], "heights_over_the_clean_slab's_highest_atom_but_H_ang": [1.45], "largest_move_of_a_slab_atom_but_H_ang": 0.06, "bader_charge_e": 0.54, "atoms'_Hirshfeld_moments_muB": [0.0], "moment_of_the_cell_muB": 0.0, "work_function_eV": 4.72}}, "free_atom's_unpaired_electrons": {"r²SCAN+rVV10": 1.0, "PBEsol": 1.0, "rev-vdW-DF2": 1.0, "HSE06+D3(BJ)": 1.0}, "bulk_metal_cohesive_energy_eV": {"r²SCAN+rVV10": 3.17, "PBEsol": 3.09, "rev-vdW-DF2": 2.77}, "clean_slab_in_r²SCAN+rVV10": {"band_edges_from_the_vacuum_on_a_3x3_mesh_through_Gamma_eV": [-7.12, -5.16]}, "other_runs": "Those of the lone adatom, the clean slab and the other references are in this pair's record of two atoms, and each smaller cluster's in its own.", "run_times": ["relaxations with a learned potential, and not DFT, 5 runs (52 atoms): 1 to 19 s each on one shared H100.", "search for a cluster's structures on the learned potential PET-MAD-S v1.6.0 (52 atoms): 330 s on 8 vCPUs (AMD EPYC).", "search for a cluster's structures on the learned potential PET-OMat-S v1.0.0 (52 atoms): 152 s on 8 vCPUs (Intel Xeon).", "r²SCAN+rVV10 points of a first look at a cluster, in the DFT code, 6 runs (52 atoms): 95 to 252 s each on 8 vCPUs (AMD EPYC, AMD EPYC 9755, Intel Xeon).", "r²SCAN+rVV10 points of a first look at a cluster (first steps chosen on PET-MAD-S v1.6.0, corrected to them), in the DFT code, 3 runs (52 atoms): 124 to 177 s each on 8 vCPUs (AMD EPYC, Intel Xeon).", "r²SCAN+rVV10 points of a first look at a cluster (first steps chosen on PET-OMat-S v1.0.0, corrected to them), in the DFT code, 5 runs (52 atoms): 110 to 166 s each on 8 vCPUs (AMD EPYC, AMD EPYC 9755).", "r²SCAN+rVV10 points that relax a cluster (first steps chosen on PET-OMat-S v1.0.0, corrected to them), in the DFT code, 2 runs (52 atoms): 61 to 69 s each on 8 vCPUs (AMD EPYC).", "r²SCAN+rVV10 points that relax a cluster, in the DFT code, 4 runs (52 atoms): 45 to 674 s each on 8 vCPUs (AMD EPYC, Intel Xeon).", "r²SCAN+rVV10 points that relax a cluster (first steps chosen on PET-MAD-S v1.6.0, corrected to them), in the DFT code (52 atoms): 48 s on 8 vCPUs (AMD EPYC).", "r²SCAN+rVV10 points that relax a cluster, with the search for lower states, in the DFT code, 4 runs (52 atoms): 263 to 488 s each on 16 vCPUs (AMD EPYC, Intel Xeon).", "r²SCAN+rVV10 points that relax a cluster, with the search for lower states (first steps chosen on PET-OMat-S v1.0.0, corrected to them), in the DFT code, 2 runs (52 atoms): 273 to 427 s each on 16 vCPUs (AMD EPYC).", "r²SCAN+rVV10 points that relax a cluster, with the search for lower states (first steps chosen on PET-MAD-S v1.6.0, corrected to them), in the DFT code (52 atoms): 668 s on 16 vCPUs (Intel Xeon).", "PBEsol points that relax a cluster, with the search for lower states (first steps chosen on PET-MAD-S v1.6.0, corrected to them), in the DFT code (52 atoms): 143 s on 16 vCPUs (AMD EPYC).", "rev-vdW-DF2 points that relax a cluster, with the search for lower states (first steps chosen on PET-MAD-S v1.6.0, corrected to them), in the DFT code (52 atoms): 119 s on 16 vCPUs (AMD EPYC).", "HSE06+D3(BJ) single point of a cluster on its slab, with the search for lower states, in the DFT code (52 atoms): 73 s on one H100.", "r²SCAN+rVV10 single points of a cluster lifted off its slab, with the search for lower states, in the DFT code (4 atoms): 100 s on 8 vCPUs (AMD EPYC 9755)."]}